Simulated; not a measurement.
{"series": "Diffusion of F along the Σ5 (210)[001] symmetric tilt boundary of metals", "what_changes": "the host", "about": "These values are gathered from the members' own records, and the series may have further members that aren't given here. A pair of members is compared in the methods that have both. The methods disagree on it if two put it in opposite orders, each by more than any stated margin, and it's otherwise too close to tell if one is within that margin. Signs are counted likewise. A percentage is null where the mean size is within the margin. Agreement between methods doesn't show that they're right.", "quantities": [{"quantity": "activation energy in the easiest direction, in eV", "methods_and_checks": ["r²SCAN forms and saddles in the DFT code, from a learned potential's search, with the other methods as single points on those structures, scaled to their own lattices. They're at 0 K, with one defect in a small periodic cell. Each activation energy counts from the lowest state in its own cell, so a boundary that binds the mover can have a higher one than the crystal and still carry more. H, B, C, N and O were made to travel only as interstitials. This sort missed its lab check, of activation energies in metals. Differences between guests in one metal were off by 0.41 eV, or 148% of their measured size. Differences between metals' self-diffusion were off by 0.50 eV, or 54% of their measured size. Most guests' measurements are of the triple product, which includes segregation, and were compared with the route's top over the guest in the perfect crystal. The median of three of our higher-energy boundaries stood for a polycrystal. Each was taken in its easiest direction, though a real polycrystal needs the harder ones too."], "members": [{"member": "Al (fcc)", "r²SCAN": 0.44, "PBEsol": 0.3, "RPBE": 0.31}, {"member": "Cu (fcc)", "r²SCAN": 0.35, "PBEsol": 0.37, "RPBE": 0.34}, {"member": "Mo (bcc)", "r²SCAN": 0.56, "PBEsol": 0.53, "RPBE": 0.56}, {"member": "Rh (fcc)", "r²SCAN": 0.77, "PBEsol": 0.79, "RPBE": 0.64}, {"member": "Ag (fcc)", "note": "For F in place of Ag, with one Ag vacancy, at the boundary: in its lowest form the two sides have sheared by 0.4 Å, which one defect couldn't do to a wide boundary, so its energy depends on the cell's coverage.", "r²SCAN": 0.19, "PBEsol": 0.32, "RPBE": 0.16}, {"member": "W (bcc)", "r²SCAN": 0.81, "PBEsol": 0.78, "RPBE": 0.85}, {"member": "Ir (fcc)", "r²SCAN": 1.42, "PBEsol": 1.43, "RPBE": 1.29}, {"member": "Au (fcc)", "r²SCAN": 0.6, "PBEsol": 0.69, "RPBE": 0.49}], "agreement": {"margin": 0.05, "all methods": {"on_each_member's_sign": {"agree": 8, "disagree": 0}, "on_each_pair's_order": {"agree": 23, "disagree": 2, "too_close_to_tell": 3}}, "PBEsol against r²SCAN": {"on_each_member's_sign": {"agree": 8, "disagree": 0}, "on_each_pair's_order": {"agree": 23, "disagree": 1, "too_close_to_tell": 4}, "mean_difference": 0.00875, "mean_absolute_difference_as_percent_of_the_mean_size": 9.1, "mean_absolute_difference_in_changes_between_members_as_percent_of_their_mean_size": 22.2}, "RPBE against r²SCAN": {"on_each_member's_sign": {"agree": 8, "disagree": 0}, "on_each_pair's_order": {"agree": 25, "disagree": 0, "too_close_to_tell": 3}, "mean_difference": -0.0625, "mean_absolute_difference_as_percent_of_the_mean_size": 11.3, "mean_absolute_difference_in_changes_between_members_as_percent_of_their_mean_size": 19.1}}}, {"quantity": "segregation energy of the lowest state, in eV (negative where it's bound)", "methods_and_checks": ["r²SCAN forms and saddles in the DFT code, from a learned potential's search, with the other methods as single points on those structures, scaled to their own lattices. They're at 0 K, with one defect in a small periodic cell. Each activation energy counts from the lowest state in its own cell, so a boundary that binds the mover can have a higher one than the crystal and still carry more. H, B, C, N and O were made to travel only as interstitials. This sort missed its lab check, of activation energies in metals. Differences between guests in one metal were off by 0.41 eV, or 148% of their measured size. Differences between metals' self-diffusion were off by 0.50 eV, or 54% of their measured size. Most guests' measurements are of the triple product, which includes segregation, and were compared with the route's top over the guest in the perfect crystal. The median of three of our higher-energy boundaries stood for a polycrystal. Each was taken in its easiest direction, though a real polycrystal needs the harder ones too."], "members": [{"member": "Al (fcc)", "r²SCAN": -0.78, "PBEsol": -0.65, "RPBE": -0.63}, {"member": "Cu (fcc)", "r²SCAN": -1.12, "PBEsol": -1.05, "RPBE": -0.97}, {"member": "Mo (bcc)", "r²SCAN": -2.68, "PBEsol": -2.52, "RPBE": -2.46}, {"member": "Rh (fcc)", "r²SCAN": -1.37, "PBEsol": -1.39, "RPBE": -1.23}, {"member": "Ag (fcc)", "note": "For F in place of Ag, with one Ag vacancy, at the boundary: in its lowest form the two sides have sheared by 0.4 Å, which one defect couldn't do to a wide boundary, so its energy depends on the cell's coverage.", "r²SCAN": -0.57, "PBEsol": -0.69, "RPBE": -0.5}, {"member": "W (bcc)", "r²SCAN": -3.45, "PBEsol": -3.17, "RPBE": -3.14}, {"member": "Ir (fcc)", "r²SCAN": -1.4, "PBEsol": -1.43, "RPBE": -1.34}, {"member": "Au (fcc)", "r²SCAN": -0.34, "PBEsol": -0.46, "RPBE": -0.34}], "agreement": {"margin": 0.05, "all methods": {"on_each_member's_sign": {"agree": 8, "disagree": 0}, "on_each_pair's_order": {"agree": 26, "disagree": 0, "too_close_to_tell": 2}}, "PBEsol against r²SCAN": {"on_each_member's_sign": {"agree": 8, "disagree": 0}, "on_each_pair's_order": {"agree": 26, "disagree": 0, "too_close_to_tell": 2}, "mean_difference": 0.0438, "mean_absolute_difference_as_percent_of_the_mean_size": 7.9, "mean_absolute_difference_in_changes_between_members_as_percent_of_their_mean_size": 13.9}, "RPBE against r²SCAN": {"on_each_member's_sign": {"agree": 8, "disagree": 0}, "on_each_pair's_order": {"agree": 27, "disagree": 0, "too_close_to_tell": 1}, "mean_difference": 0.138, "mean_absolute_difference_as_percent_of_the_mean_size": 9.4, "mean_absolute_difference_in_changes_between_members_as_percent_of_their_mean_size": 9.4}}}, {"quantity": "activation energy in the easiest direction less the perfect crystal's, in eV", "methods_and_checks": ["r²SCAN forms and saddles in the DFT code, from a learned potential's search, with the other methods as single points on those structures, scaled to their own lattices. They're at 0 K, with one defect in a small periodic cell. Each activation energy counts from the lowest state in its own cell, so a boundary that binds the mover can have a higher one than the crystal and still carry more. H, B, C, N and O were made to travel only as interstitials. This sort missed its lab check, of activation energies in metals. Differences between guests in one metal were off by 0.41 eV, or 148% of their measured size. Differences between metals' self-diffusion were off by 0.50 eV, or 54% of their measured size. Most guests' measurements are of the triple product, which includes segregation, and were compared with the route's top over the guest in the perfect crystal. The median of three of our higher-energy boundaries stood for a polycrystal. Each was taken in its easiest direction, though a real polycrystal needs the harder ones too."], "members": [{"member": "Al (fcc)", "r²SCAN": -0.42, "PBEsol": -0.33, "RPBE": -0.4}, {"member": "Cu (fcc)", "r²SCAN": -0.75, "PBEsol": -0.84, "RPBE": -0.69}, {"member": "Mo (bcc)", "r²SCAN": -0.01, "PBEsol": -0.12, "RPBE": -0.15}, {"member": "Rh (fcc)", "r²SCAN": -1.69, "PBEsol": -1.68, "RPBE": -1.68}, {"member": "Ag (fcc)", "note": "For F in place of Ag, with one Ag vacancy, at the boundary: in its lowest form the two sides have sheared by 0.4 Å, which one defect couldn't do to a wide boundary, so its energy depends on the cell's coverage.", "r²SCAN": -0.55, "PBEsol": -0.65, "RPBE": -0.52}, {"member": "W (bcc)", "r²SCAN": -0.15, "PBEsol": -0.26, "RPBE": -0.29}, {"member": "Ir (fcc)", "r²SCAN": -1.51, "PBEsol": -1.84, "RPBE": -1.52}, {"member": "Au (fcc)", "r²SCAN": -0.23, "PBEsol": -0.47, "RPBE": -0.12}], "agreement": {"margin": 0.05, "all methods": {"on_each_member's_sign": {"agree": 7, "disagree": 0, "too_close_to_tell": 1}, "on_each_pair's_order": {"agree": 24, "disagree": 3, "too_close_to_tell": 1}}, "PBEsol against r²SCAN": {"on_each_member's_sign": {"agree": 7, "disagree": 0, "too_close_to_tell": 1}, "on_each_pair's_order": {"agree": 26, "disagree": 2}, "mean_difference": -0.11, "mean_absolute_difference_as_percent_of_the_mean_size": 20.3, "mean_absolute_difference_in_changes_between_members_as_percent_of_their_mean_size": 21.0}, "RPBE against r²SCAN": {"on_each_member's_sign": {"agree": 7, "disagree": 0, "too_close_to_tell": 1}, "on_each_pair's_order": {"agree": 26, "disagree": 1, "too_close_to_tell": 1}, "mean_difference": -0.0075, "mean_absolute_difference_as_percent_of_the_mean_size": 9.8, "mean_absolute_difference_in_changes_between_members_as_percent_of_their_mean_size": 14.2}}}, {"quantity": "activation energy of that mover's dilute flux in the easiest direction less the perfect crystal's, in eV (with the segregation energy counted)", "methods_and_checks": ["r²SCAN forms and saddles in the DFT code, from a learned potential's search, with the other methods as single points on those structures, scaled to their own lattices. They're at 0 K, with one defect in a small periodic cell. Each activation energy counts from the lowest state in its own cell, so a boundary that binds the mover can have a higher one than the crystal and still carry more. H, B, C, N and O were made to travel only as interstitials. This sort missed its lab check, of activation energies in metals. Differences between guests in one metal were off by 0.41 eV, or 148% of their measured size. Differences between metals' self-diffusion were off by 0.50 eV, or 54% of their measured size. Most guests' measurements are of the triple product, which includes segregation, and were compared with the route's top over the guest in the perfect crystal. The median of three of our higher-energy boundaries stood for a polycrystal. Each was taken in its easiest direction, though a real polycrystal needs the harder ones too."], "members": [{"member": "Al (fcc)", "r²SCAN": -1.2, "PBEsol": -0.98, "RPBE": -1.03}, {"member": "Cu (fcc)", "r²SCAN": -1.87, "PBEsol": -1.9, "RPBE": -1.66}, {"member": "Mo (bcc)", "r²SCAN": -2.69, "PBEsol": -2.64, "RPBE": -2.61}, {"member": "Rh (fcc)", "r²SCAN": -3.06, "PBEsol": -3.07, "RPBE": -2.91}, {"member": "Ag (fcc)", "note": "For F in place of Ag, with one Ag vacancy, at the boundary: in its lowest form the two sides have sheared by 0.4 Å, which one defect couldn't do to a wide boundary, so its energy depends on the cell's coverage.", "r²SCAN": -1.12, "PBEsol": -1.34, "RPBE": -1.02}, {"member": "W (bcc)", "r²SCAN": -3.59, "PBEsol": -3.43, "RPBE": -3.43}, {"member": "Ir (fcc)", "r²SCAN": -2.92, "PBEsol": -3.27, "RPBE": -2.86}, {"member": "Au (fcc)", "r²SCAN": -0.57, "PBEsol": -0.92, "RPBE": -0.47}], "agreement": {"margin": 0.05, "all methods": {"on_each_member's_sign": {"agree": 8, "disagree": 0}, "on_each_pair's_order": {"agree": 26, "disagree": 2}}, "PBEsol against r²SCAN": {"on_each_member's_sign": {"agree": 8, "disagree": 0}, "on_each_pair's_order": {"agree": 26, "disagree": 2}, "mean_difference": -0.0663, "mean_absolute_difference_as_percent_of_the_mean_size": 8.2, "mean_absolute_difference_in_changes_between_members_as_percent_of_their_mean_size": 20.0}, "RPBE against r²SCAN": {"on_each_member's_sign": {"agree": 8, "disagree": 0}, "on_each_pair's_order": {"agree": 26, "disagree": 0, "too_close_to_tell": 2}, "mean_difference": 0.129, "mean_absolute_difference_as_percent_of_the_mean_size": 6.1, "mean_absolute_difference_in_changes_between_members_as_percent_of_their_mean_size": 4.7}}}]}